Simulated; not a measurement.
{"series": "Ordered monolayers: R–SH → RS* + ½ H₂; bare Ru(0001); 3.97 molecules per nm²", "what_changes": "the tail", "about": "These values are gathered from the members' own records, and the series may have further members that aren't given here. A pair of members is compared in the methods that have both. The methods disagree on it if two put it in opposite orders, each by more than any stated margin, and it's otherwise too close to tell if one is within that margin. Signs are counted likewise. A percentage is null where the mean size is within the margin. Agreement between methods doesn't show that they're right.", "quantities": [{"quantity": "the energy of the equation, per molecule, in eV", "members": [{"member": "R = ethyl", "rev-vdW-DF2": -2.29, "r²SCAN+rVV10": -2.47, "optB88-vdW": -2.21, "BEEF-vdW": -1.83}, {"member": "R = butyl", "rev-vdW-DF2": -2.42, "r²SCAN+rVV10": -2.57, "optB88-vdW": -2.46, "BEEF-vdW": -1.92}, {"member": "R = pentafluorophenyl", "rev-vdW-DF2": -2.36, "r²SCAN+rVV10": -2.66, "optB88-vdW": -2.44, "BEEF-vdW": -2.03}, {"member": "R = phenyl", "note": "A ring has leant over, and binds the metal through its own carbons, so its values are unlike an upright layer's, which in BEEF-vdW is often the lower.", "rev-vdW-DF2": -2.58, "r²SCAN+rVV10": -2.79, "optB88-vdW": -2.49, "BEEF-vdW": -1.78}, {"member": "R = benzyl", "rev-vdW-DF2": -2.56, "r²SCAN+rVV10": -2.78, "optB88-vdW": -2.6, "BEEF-vdW": -1.96}, {"member": "R = octyl", "rev-vdW-DF2": -2.74, "r²SCAN+rVV10": -2.93, "optB88-vdW": -2.89, "BEEF-vdW": -2.23}, {"member": "R = 11-aminoundecyl", "rev-vdW-DF2": -3.14, "r²SCAN+rVV10": -3.34, "optB88-vdW": -3.41, "BEEF-vdW": -2.55}, {"member": "R = 11-hydroxyundecyl", "rev-vdW-DF2": -3.11, "r²SCAN+rVV10": -3.31, "optB88-vdW": -3.37, "BEEF-vdW": -2.49}, {"member": "R = undec-10-enyl", "rev-vdW-DF2": -2.99, "r²SCAN+rVV10": -3.22, "optB88-vdW": -3.21, "BEEF-vdW": -2.29}, {"member": "R = undecyl", "rev-vdW-DF2": -3.03, "r²SCAN+rVV10": -3.22, "optB88-vdW": -3.27, "BEEF-vdW": -2.44}, {"member": "R = 12,12,12-trifluorododecyl", "rev-vdW-DF2": -3.1, "r²SCAN+rVV10": -3.31, "optB88-vdW": -3.45, "BEEF-vdW": -2.53}, {"member": "R = biphenyl-4-yl", "rev-vdW-DF2": -2.83, "r²SCAN+rVV10": -3.06, "optB88-vdW": -2.95, "BEEF-vdW": -2.29}, {"member": "R = dodecyl", "rev-vdW-DF2": -3.13, "r²SCAN+rVV10": -3.3, "optB88-vdW": -3.45, "BEEF-vdW": -2.48}, {"member": "R = octadecyl", "rev-vdW-DF2": -3.64, "r²SCAN+rVV10": -3.82, "optB88-vdW": -4.19, "BEEF-vdW": -2.88}], "agreement": {"margin": 0.1, "r²SCAN+rVV10 against rev-vdW-DF2": {"on_each_member's_sign": {"agree": 14, "disagree": 0}, "on_each_pair's_order": {"agree": 73, "disagree": 0, "too_close_to_tell": 18}, "mean_difference": -0.204, "mean_absolute_difference_as_percent_of_the_mean_size": 7.2, "mean_absolute_difference_in_changes_between_members_as_percent_of_their_mean_size": 8.8}, "optB88-vdW against rev-vdW-DF2": {"on_each_member's_sign": {"agree": 14, "disagree": 0}, "on_each_pair's_order": {"agree": 75, "disagree": 0, "too_close_to_tell": 16}, "mean_difference": -0.176, "mean_absolute_difference_as_percent_of_the_mean_size": 7.0, "mean_absolute_difference_in_changes_between_members_as_percent_of_their_mean_size": 46.3}, "BEEF-vdW against rev-vdW-DF2": {"on_each_member's_sign": {"agree": 14, "disagree": 0}, "on_each_pair's_order": {"agree": 69, "disagree": 2, "too_close_to_tell": 20}, "mean_difference": 0.587, "mean_absolute_difference_as_percent_of_the_mean_size": 20.6, "mean_absolute_difference_in_changes_between_members_as_percent_of_their_mean_size": 31.7}}}, {"quantity": "the change of work function, in eV"}]}